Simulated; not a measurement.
{"property": "segregation of a dopant, solute or vacancy to a planar fault", "host": "Ru", "host_structure": "hcp", "fault": "coherent twin boundary on (1 0 -1 2)", "guest": "Hf on a site of Ru", "series": ["Guests on sites of Ru at the coherent twin boundary on (1 0 -1 2) in hcp Ru"], "definition": "A segregation energy is that of the cell with the guest at a site, less that with it at the reference, 8.2 Å from the fault's middle. A negative one means that the fault binds the guest. The crystal is mirrored across the boundary.", "method": "r²SCAN, with plane waves and PAW, in a fixed periodic cell of 264 sites, in which the faults lie 17 Å apart and the guest 10.3 Å from its images. The learned potential PET-MAD, which knows no charge, relaxed 15 starts, with the guest or its neighbours pushed off each site. r²SCAN relaxed every atom, from each ideal site, keeping each start's symmetry. The plane waves faded out smoothly about a cutoff of 450 eV, with Gaussian smearing of 0.2 eV, and energies are taken to zero width. It was relaxed on 3×3×1 k-points, and its energy is on 6×6×2. The DFT code's search for lower electronic states ran on each final structure, on the coarser mesh, and included magnetic ones. PBEsol and RPBE repeated the main sites as single points on r²SCAN's structures, at 360 and 360 eV. The structures were scaled by 0.996 for PBEsol and 1.011 for RPBE, which brings the pure host to that functional's own volume. There is no spin–orbit coupling, and no vibration or temperature. Neighbours are listed out to 3.22 Å, or to 1.22 times the nearest one's distance if that is more.", "known_errors": "These segregation energies haven't been checked against measurements. Wider or longer cells, or denser k-meshes, moved the energies of ten substitutional solutes in nonmagnetic elemental metals by 0.005 eV (5%) on average, and at most by 0.02. Larger cells weren't tried in compounds. A search with three times the starts and no symmetry changed one of 13 cases drawn at random, none of them an interstitial, by over 0.01 eV. That was Ni in TiN, by 0.06, which can leave its site in several directions. A metal's expansion is an estimate, corrected by the finer mesh's stress and a guessed stiffness, and can differ by 0.05 Å from its relaxed structure's.", "segregation_energy_on_the_tighter_site_in_the_fault's_middle_plane_eV": {"r2SCAN": 0.235, "PBEsol": 0.242, "RPBE": 0.251}, "agreement": "The methods agree on the sign. They span 0.016, or 7% of their mean size.", "lowest_site_near_the_fault": {"height_ang": 0.0, "segregation_energy_eV": {"r2SCAN": -0.911, "PBEsol": -0.946, "RPBE": -0.867}}, "sites": [{"height_ang": 0.0, "segregation_energy_eV": {"r2SCAN": 0.235, "PBEsol": 0.242, "RPBE": 0.251}, "r2SCAN": {"without_the_guest": {"neighbours_ang": "4 Ru at 2.530, 1 Ru at 2.589, 4 Ru at 2.641, 2 Ru at 2.704", "bader_charge_e": -0.01}, "neighbours_ang": "4 Ru at 2.587, 4 Ru at 2.689, 1 Ru at 2.694, 2 Ru at 2.803", "move_off_the_site_ang": 0.02, "bader_charge_e": 1.53, "segregation_on_the_coarser_mesh_eV": 0.236}}, {"height_ang": 0.0, "segregation_energy_eV": {"r2SCAN": -0.911, "PBEsol": -0.946, "RPBE": -0.867}, "r2SCAN": {"without_the_guest": {"neighbours_ang": "1 Ru at 2.589, 4 Ru at 2.669, 2 Ru at 2.704, 4 Ru at 2.928, 2 Ru at 2.934", "bader_charge_e": 0.01}, "neighbours_ang": "1 Ru at 2.630, 2 Ru at 2.727, 4 Ru at 2.786, 4 Ru at 2.954, 2 Ru at 2.972", "move_off_the_site_ang": 0.0, "bader_charge_e": 1.66, "segregation_on_the_coarser_mesh_eV": -0.902}}, {"height_ang": -1.31, "segregation_energy_eV": {"r2SCAN": -0.355}, "r2SCAN": {"without_the_guest": {"neighbours_ang": "1 Ru at 2.619, 2 Ru at 2.641, 2 Ru at 2.647, 2 Ru at 2.669, 2 Ru at 2.704, 2 Ru at 2.715, 1 Ru at 2.802", "bader_charge_e": -0.01}, "neighbours_ang": "2 Ru at 2.664, 1 Ru at 2.720, 2 Ru at 2.737, 2 Ru at 2.750, 2 Ru at 2.770, 2 Ru at 2.801, 1 Ru at 2.934", "move_off_the_site_ang": 0.1, "bader_charge_e": 1.61, "segregation_on_the_coarser_mesh_eV": -0.361}}, {"height_ang": -7.66, "segregation_energy_eV": {"r2SCAN": 0.02}, "r2SCAN": {"without_the_guest": {"neighbours_ang": "3 Ru at 2.635, 2 Ru at 2.644, 1 Ru at 2.652, 4 Ru at 2.704, 2 Ru at 2.709", "bader_charge_e": 0.0}, "neighbours_ang": "3 Ru at 2.698, 3 Ru at 2.715, 6 Ru at 2.759", "move_off_the_site_ang": 0.01, "bader_charge_e": 1.61, "segregation_on_the_coarser_mesh_eV": 0.029}}, {"height_ang": -8.18, "role": "the reference", "stands_at_eV": 0.0, "r2SCAN": {"without_the_guest": {"neighbours_ang": "4 Ru at 2.637, 2 Ru at 2.654, 2 Ru at 2.697, 2 Ru at 2.704, 2 Ru at 2.709", "bader_charge_e": 0.0}, "neighbours_ang": "1 Ru at 2.702, 3 Ru at 2.707, 2 Ru at 2.716, 4 Ru at 2.758, 2 Ru at 2.761", "move_off_the_site_ang": 0.0, "bader_charge_e": 1.61}}], "relaxation_volume_at_the_reference_from_the_cell's_pressure_r2SCAN_ang3": 6.1, "clean_fault_r2SCAN": {"energy_mJ_per_m2": 981, "expansion_along_the_normal_ang": 0.09, "volume_for_each_site_ang3": 13.57}, "perfect_crystal_r2SCAN": {"space_group": "P6_3/mmc (194)", "unstrained_cell_to_which_the_indices_refer": {"a_ang": 2.704, "b_ang": 2.704, "c_ang": 4.263, "alpha": 90.0, "beta": 90.0, "gamma": 120.0}, "bulk_modulus_at_fixed_shape_and_sites_GPa": 338}, "structures_r2SCAN": {"about": "The atoms are those nearest the guest, in Å from it, with z along the fault's normal.", "cell_ang": [[8.113, -6.333, 0.0], [8.113, 6.333, 0.0], [0.0, 0.0, 34.85]], "at_a_height_of_0.0_ang": ["Hf 0.000 0.000 0.000", "Ru -1.398 -0.907 -1.978", "Ru -1.398 -0.907 1.978", "Ru 1.398 -0.907 -1.978", "Ru 1.398 -0.907 1.978", "Ru -1.386 1.885 -1.327", "Ru -1.386 1.885 1.327", "Ru 1.386 1.885 -1.327", "Ru 1.386 1.885 1.327", "Ru 0.000 -2.694 0.000", "Ru 2.803 -0.004 0.000", "Ru -2.803 -0.004 0.000", "Ru 0.000 0.844 -3.426", "Ru 0.000 0.844 3.426", "Ru 0.000 3.720 0.000", "Ru 2.680 -2.589 0.000", "Ru -2.680 -2.589 0.000", "Ru 0.000 -2.883 -2.913", "Ru 0.000 -2.883 2.913", "Ru -2.703 0.862 -3.461", "Ru -2.703 0.862 3.461", "Ru 2.703 0.862 -3.461", "Ru 2.703 0.862 3.461", "Ru 0.000 3.437 -2.928", "Ru 0.000 3.437 2.928", "Ru 4.067 -0.903 -1.967", "Ru 4.067 -0.903 1.967", "Ru -4.067 -0.903 -1.967", "Ru -4.067 -0.903 1.967", "Ru -2.719 3.752 0.000"], "at_the_reference": ["Hf 0.000 0.000 0.000", "Ru 0.000 2.647 0.539", "Ru -1.385 0.881 2.152", "Ru 1.385 0.881 2.152", "Ru 0.000 -0.288 -2.693", "Ru 1.381 -2.066 -1.096", "Ru -1.381 -2.066 -1.096", "Ru 1.373 -1.778 1.596", "Ru -1.373 -1.778 1.596", "Ru 2.760 0.007 -0.005", "Ru -2.760 0.007 -0.005", "Ru -1.385 1.757 -1.617", "Ru 1.385 1.757 -1.617", "Ru 0.000 -0.861 3.647", "Ru -2.696 2.581 0.523", "Ru 2.696 2.581 0.523", "Ru 2.696 -0.283 -2.622", "Ru -2.696 -0.283 -2.622", "Ru 0.000 -3.738 0.520", "Ru 0.000 2.863 3.155", "Ru 0.000 -2.863 -3.161", "Ru 2.707 -0.865 3.668", "Ru -2.707 -0.865 3.668", "Ru -1.349 4.321 -1.064", "Ru 1.349 4.321 -1.064", "Ru -4.057 0.858 2.111", "Ru 4.057 0.858 2.111", "Ru 2.707 -3.755 0.519", "Ru -2.707 -3.755 0.519", "Ru 4.061 -2.024 -1.077"]}, "run_times": ["r²SCAN relaxation of the perfect crystal, in the DFT code (2 atoms): 19 s on 8 vCPUs (AMD EPYC).", "a search of a boundary's structures on the learned potential PET-MAD (44 atoms): 78 s on 16 vCPUs (AMD EPYC).", "r²SCAN relaxation of a fault, with single points of it and of the perfect crystal, in the DFT code (44 atoms): 1,285 s on 16 vCPUs (AMD EPYC).", "a search of a guest's sites and forms on the learned potential PET-MAD (264 atoms): 100 s on 16 vCPUs (AMD EPYC).", "r²SCAN runs of the wide cell without a guest, in the DFT code, 2 runs (264 atoms): 258 to 813 s each on 16 vCPUs (AMD EPYC).", "r²SCAN relaxation and single point of a guest at one site, in the DFT code, 5 runs (264 atoms): 172 to 215 s each on one H200.", "PBEsol search for the perfect crystal's volume, in the DFT code (2 atoms): 7 s on 8 vCPUs (AMD EPYC).", "PBEsol single points on r²SCAN's structures, in the DFT code, 3 runs (264 atoms): 2,009 to 2,585 s each on 32 vCPUs (AMD EPYC).", "RPBE search for the perfect crystal's volume, in the DFT code (2 atoms): 9 s on 8 vCPUs (AMD EPYC).", "RPBE single points on r²SCAN's structures, in the DFT code, 3 runs (264 atoms): 1,883 to 3,408 s each on 32 vCPUs (AMD EPYC, Intel Xeon)."]}